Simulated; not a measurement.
{"reaction": "HCl + Si(O)(OSiH3)2 → SiCl(OH)(OSiH3)2", "site": "Si(O)(OSiH3)2 stands for a silanone, which is an Si=O. The surface is silica.", "what": "Addition across Si=O. It breaks H–Cl, and makes H–O and Si–Cl.", "about": "In area-selective deposition, unwanted growth often starts at a few sites or flaws of the surface that should stay bare. This is one first reaction at such a site, of a precursor, a fragment of one, an inhibitor, a co-reactant or a by-product. The second reactant is a small molecule that stands for one site of a surface, and its other groups only cap the bonds that would go on into the solid. It's free in the gas, so it lacks the solid's stiffness, crowding and neighbouring sites, and a cap that bends round and binds can set a value or a trend. Each molecule is taken as a monomer, though some dimerise, as many of Al's do. The entropies and rates are those of two free molecules, so they don't give a chance of sticking to a surface. The reaction was listed by rule, so the same pair may react faster in another way, and its molecules may never have been made. A complex may be held by a cap, and needn't be the lowest. Formulas show which atoms were joined at the start, and no multiple bonds.", "method": {"program": "PySCF 2.15.1, in Gaussian basis sets with density fitting. Elements beyond Kr have scalar-relativistic core potentials, and lighter ones no relativity.", "search": "The learned potential OrbMol-v2 searched each molecule's shapes, conformers and spins. It sought the path from random guesses with the bonds half made, and by drawing the free molecules together, and followed each saddle down on both sides. Isomers of one complex are taken to interconvert freely.", "structures": "The lowest few forms of each molecule and the lowest path's saddles were relaxed in ωB97X-D3(BJ), in def2-TZVP with def2-SVP on C and H. So were that path's intermediates, and the reactants' complex and the deepest one where the potential binds them by over 34 kJ/mol, in one whole spin. That functional also gave the harmonic vibrations (by finite differences), the dipoles, the Mayer bond orders and the Hirshfeld charges, whose free atoms are spherical, spin-restricted Hartree–Fock ones.", "energies": "Single points on those structures in def2-TZVPD, with no counterpoise correction. ωB97M-V is the main method, and each molecule has the spin that is lowest in it. Open shells are unrestricted, and so is a singlet saddle, pair's complex or molecule with a partly filled d shell, where ωB97X-D3(BJ) finds that lower. Those states were tested for stability only in that functional, from which the others start. The d⁰ molecules of Cr, Ru and Os were tested too, unless a doubt says otherwise, but are taken as open shells only where all four functionals prefer that by 8 kJ/mol or more, since exact exchange favours it. Other singlet molecules are restricted and untested. r²SCAN has no exact exchange, and usually puts barriers too low. Spin–orbit coupling is left out, but for the levels of free O, OH and halogen atoms, which are from separate first-order PBE0 runs in our DFT code.", "CCSD(T)": "On restricted Hartree–Fock orbitals with a frozen core, in def2-TZVPP, plus MP2's change on going to def2-QZVPP. It isn't extrapolated to a complete basis. Transition metals' outer s and p shells, and the d shells of Ga to Br and In to I, are correlated in these valence bases with no counterpoise correction, which overbinds their saddles and complexes (by up to 26 kJ/mol, or 39%, in a few tests in MP2).", "thermal_terms": "Ideal gases at 1 bar, of rigid rotors with unscaled harmonic vibrations, each in one conformer. The entropy of modes under about 100 cm⁻¹ is damped by Grimme's formula. All the methods share these terms.", "rates": "Transition-state theory from the free reactants over each saddle, with Eckart's tunnelling. That is in series with their meeting, as hard spheres 5 Å across, and with the products' parting, by detailed balance with such a meeting (or for a single product, with its falling apart at kT/h). They're forward rates, in the limit of high pressure, with any complex in a steady state. An error of 10 kJ/mol changes one eightfold at 300 °C. The shared entropies' error can be tenfold too, and isn't in the spread."}, "known_errors": ["Against measurements on small molecules, ωB97M-V missed three of our five marks. Its reaction enthalpies are off by 7 kJ/mol on average (8%) in 27 cases with no transition metal, which passed, and by 20 (24%) in 14 with one, which missed. Its 16 rates of abstraction are off threefold on average, which passed. Its 12 other rates are off twentyfold, and their changes between like cases by 106%, which missed. The worst are its only two of transition metals: Ti(NMe2)4 with NH3 is ten million times too slow, for no known reason, and Fe(CO)4 with H2, which changes spin, 20,000 times too fast. Its 20 activation energies are off by 7 kJ/mol (42%), which missed. In that order CCSD(T), which lacks that Ti case, is off by 6%, 16%, elevenfold, eightfold and 21%. Four more cases have no calculated rate. Nearly all the rates are of silanes and germanes, and none is of Mo, W, Ru, Rh or Ir, nor of an exchange between centres, a silylation, an addition to an oxo or a transfer of O.", "In 47 random cases with a rate, most of them small, a separate search from other random starts gave one over ten times higher in 1 (2%), by 300,000 times, and over ten times lower in 2.", "DFT refines only the potential's lowest saddle for a stage, unless that fails. ", "No site's model was checked against a measurement on a surface. So a small difference between two sites may be chance."], "molecules": {"HCl": {"spin": "singlet", "reacting_bonds": ["H–Cl 1.28 Å, order 0.99"], "dipole_D": 1.26, "symmetry_number": 1}, "Si(O)(OSiH3)2": {"spin": "singlet", "dipole_D": 2.97, "symmetry_number": 2}, "SiCl(OH)(OSiH3)2": {"spin": "singlet", "reacting_bonds": ["H–O 0.96 Å, order 0.93", "Si–Cl 2.06 Å, order 1.12"], "charges_e": ["Si +0.55"], "dipole_D": 0.88, "symmetry_number": 1}}, "the_parted_bond_in_the_product": "H–Cl 3.31 Å, order 0.00", "reaction_enthalpy_at_298_K_kJ_mol": {"ωB97M-V": -284.2, "PW6B95-D3(BJ)": -281.2, "PBE0-D3(BJ)": -289.5, "r²SCAN-D4": -283.4, "CCSD(T)": -281.3, "range": "8.3 kJ/mol, 3% of their mean size", "signs": "agree"}, "of_which_zero_point_kJ_mol": 14.6, "reaction_entropy_at_298_K_J_mol_K": -129.3, "ωB97M-V_reaction_free_energy_at_1_bar_kJ_mol": {"100 °C": -235.7, "200 °C": -222.6, "300 °C": -209.5, "400 °C": -196.6}, "paths": [{"whole_spin": "singlet", "tries": 88, "path": "The lowest found. A lower one may exist.", "stages": [{"no_barrier": "On the potential the free reactants can fall together into the product with no barrier. ωB97X-D3(BJ) single points at 21 places on that approach, from +1 to -305 kJ/mol over those molecules in their lowest spins, show none over 4 kJ/mol, though one between two of them wouldn't show, and that functional and basis tend to bind more than ωB97M-V does."}], "lowest_complexes_found": [{"what": "the reactants' complex", "enthalpy_over_the_free_reactants_at_298_K_kJ_mol": {"ωB97M-V": -39.0, "PW6B95-D3(BJ)": -39.1, "PBE0-D3(BJ)": -45.4, "r²SCAN-D4": -43.9, "range": "6.4 kJ/mol, 15% of their mean size", "signs": "agree"}, "entropy_at_298_K_J_mol_K": -126.2, "parting": ["H–Cl 1.34 Å, order 0.86"], "forming": ["H–O 1.62 Å, order 0.11", "Si–Cl 3.72 Å, order 0.04"], "charge_on_the_first_reactants_atoms_e": -0.1}]}], "rates": {"no_saddle": "The methods enter only by the reaction's free energy, so their agreement says nothing of the rate's error.", "°C": [100, 200, 300, 400], "log10_rate_constant_cm3_per_molecule_and_s": {"hard spheres": [-9.4, -9.3, -9.3, -9.3]}, "ωB97M-V_log10_chance_per_collision": [0.0, 0.0, 0.0, 0.0], "ωB97M-V_limited_at_300_°C_by": "the reactants' meeting, so this is only a ceiling, and the need to line up can make the real rate far lower"}, "run_times": ["search over shapes, conformers and spins, with the learned potential OrbMol-v2, 3 runs (2 to 14 atoms): 10 to 80 s each on 4 vCPUs (AMD EPYC).", "ωB97X-D3(BJ) relaxations and vibrations, and single points in four functionals, in PySCF (2 atoms): 8 s on 4 vCPUs (AMD EPYC).", "ωB97X-D3(BJ) relaxations and vibrations, and single points in four functionals, in PySCF, 2 runs (12 to 14 atoms): 532 to 942 s each on 8 vCPUs (AMD EPYC).", "search for a reaction's path, with the learned potential OrbMol-v2 (14 atoms): 393 s on 16 vCPUs (AMD EPYC).", "ωB97X-D3(BJ) single points along a path, in PySCF (14 atoms): 222 s on 8 vCPUs (AMD EPYC).", "ωB97X-D3(BJ) relaxation of a complex, its vibrations, and single points in four functionals, in PySCF (14 atoms): 993 s on 8 vCPUs (AMD EPYC).", "CCSD(T) in a triple-zeta basis, and MP2 in that and a quadruple-zeta one, in PySCF (2 atoms): 4 s on 4 vCPUs (AMD EPYC).", "CCSD(T) in a triple-zeta basis, and MP2 in that and a quadruple-zeta one, in PySCF, 2 runs (12 to 14 atoms): 956 to 1,252 s each on 16 vCPUs (AMD EPYC)."]}